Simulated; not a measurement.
{"property": "wetting of a surface by a metal: the energies of its first pseudomorphic layers", "metal": "Pd", "substrate": "Ti(0001)", "series": ["Whole layers on Ti(0001), by the metal", "Whole layers of Pd, by the substrate"], "slab": "The slab was cut from the bulk crystal, and its lowest 2 atoms are held. Its cell has 8 atoms.", "method": "Plane-wave PAW DFT, with a dipole correction, a 16×16 k-mesh and 0.15 eV of Gaussian smearing, from which the energies are extrapolated to none. r²SCAN+rVV10 (cutoff 450 eV) chose the structures. PBEsol (420 eV), rev-vdW-DF2 (420 eV) and RPBE (420 eV) relaxed those again wherever they give a value, with no wider search. Each of these has its own lattice constant, with r²SCAN+rVV10's c/a. In the DFT code each final energy had a search for lower electronic states with collinear spins, which doesn't try every magnetic order. There is no spin–orbit, zero-point or thermal term, and no vibrations were calculated. The free atom is in each method's lowest state, which needn't be the real atom's.", "search": "Each layer has one atom in the face's smallest cell. It was relaxed from each deep hollow of the best stack so far. Each method then relaxed the best again from a shifted start with no symmetry, while the other places may be saddles. The buried layer began as the first, with its atom and the substrate's top one swapped. The face's smallest cell allows nothing with a longer period, such as a slightly denser or looser layer, a dislocation, a ripple, or an alloy or antiferromagnetic order within a layer, any of which could lie lower. The clean face is unreconstructed too, which favours wetting where the real one reconstructs.", "definitions": "A layer's energy is the best stack's with it less the best without it, for each atom, over the unstrained bulk metal. If the first is negative, a whole layer is lower than large islands on this bare surface, so the metal wets it in equilibrium. If it's positive, this pseudomorphic layer alone doesn't wet.", "known_errors": "This method missed our own mark against measurements. In r²SCAN+rVV10 the first layer's sign gave the observed growth in 29 of 35 pairs, and wrongly said 'wets' in 1 and 'does not wet' in 5, while guessing that metals alone are wetted gets 29. Most of the latter misses are cobalt's. Real growth needn't be in equilibrium, and no nitride or carbide was among those pairs. On twelve of their own faces, metals' layers, which should be zero, were within 0.04 eV of it (about 1% of their cohesive energies). The smallest cell can hold a layer that isn't stable. Growing a stack layer by layer can miss a lower one. ", "doubts": ["Bulk Pd is magnetic in r²SCAN+rVV10 and RPBE, which the real metal isn't.", "Some of these results are doubtful; see the notes after them."], "layers'_energies_over_the_bulk_metal_eV": {"layer 1": {"r²SCAN+rVV10": -1.18, "PBEsol": -1.23, "rev-vdW-DF2": -1.25, "RPBE": -1.29}, "layer 2": {"r²SCAN+rVV10": 0.36, "PBEsol": 0.33, "rev-vdW-DF2": 0.29, "RPBE": 0.28}, "layer 3": {"r²SCAN+rVV10": 0.16, "PBEsol": 0.15, "rev-vdW-DF2": 0.12, "RPBE": 0.11}}, "agreement_on_the_sign": {"layer 1": "all 4 methods agree", "layer 2": "all 4 methods agree", "layer 3": "all 4 methods agree"}, "first_layer's_change_of_the_surface_energy_J_per_m2": {"r²SCAN+rVV10": -2.54, "PBEsol": -2.71, "rev-vdW-DF2": -2.71, "RPBE": -2.72}, "first_layer's_binding_against_free_atoms_eV": {"r²SCAN+rVV10": 5.62, "PBEsol": 5.68, "rev-vdW-DF2": 5.27, "RPBE": 4.39}, "first_layer_buried_under_the_substrate's_top_layer_over_lying_on_it_eV": {"r²SCAN+rVV10": 0.52, "PBEsol": 0.54, "rev-vdW-DF2": 0.55, "RPBE": 0.63}, "free_atom's_unpaired_electrons": {"r²SCAN+rVV10": 0.0, "PBEsol": 0.0, "rev-vdW-DF2": 0.0, "RPBE": 0.0}, "bulk_metal_cohesive_energy_eV": {"r²SCAN+rVV10": 4.44, "PBEsol": 4.44, "rev-vdW-DF2": 4.02, "RPBE": 3.09}, "in_r²SCAN+rVV10": {"surface_cell_ang": [[2.928, 0.0], [1.464, 2.536]], "bulk_metal": "fcc, with a = 3.890 Å", "principal_strains_of_the_layers_percent": {"against its own fcc (111)": [6.4, 6.4]}, "clean_slab": {"work_function_eV": 4.09}, "with 1 layer": {"neighbours_beneath_from_the_first_layer_up": ["1 Ti at 2.60 Å and 2 Ti at 2.61 Å"], "top_layer's_other_places_over_this_one_eV": {"3 Ti at 2.63 Å, and straight above Ti at a depth of 4.24 Å": 0.08}, "Hirshfeld_moments_from_the_first_layer_up_muB": [0.0], "top_layer's_d_band_centre_within_-10_to_8_eV_of_the_Fermi_level_eV": -2.72, "work_function_eV": 4.11, "atoms_ang": ["Ti 0.000 0.000 2.000", "Ti 2.928 1.690 4.313", "Ti 0.000 -0.002 6.678", "Ti 2.928 1.687 8.987", "Ti 0.000 -0.004 11.299", "Ti 2.928 1.686 13.604", "Ti 0.000 -0.006 15.967", "Ti 2.928 1.684 18.192", "Pd 5.856 3.374 20.174"]}, "with 2 layers": {"neighbours_beneath_from_the_first_layer_up": ["3 Ti at 2.61 Å", "3 Pd at 2.78 Å, and straight above Ti at a depth of 4.20 Å"], "top_layer's_other_places_over_this_one_eV": {"3 Pd at 2.81 Å, and straight above Ti at a depth of 6.49 Å": 0.05}, "Hirshfeld_moments_from_the_first_layer_up_muB": [0.0, 0.0], "top_layer's_d_band_centre_within_-10_to_8_eV_of_the_Fermi_level_eV": -1.43, "work_function_eV": 5.44, "atoms_ang": ["Ti 0.000 0.000 2.000", "Ti 2.928 1.690 4.313", "Ti 0.000 0.002 6.681", "Ti 2.928 1.694 8.986", "Ti 0.000 0.005 11.308", "Ti 2.928 1.698 13.599", "Ti 0.000 0.010 15.971", "Ti 2.928 1.703 18.225", "Pd 5.856 3.394 20.216", "Pd 7.320 4.241 22.421"]}, "with 3 layers": {"neighbours_beneath_from_the_first_layer_up": ["3 Ti at 2.62 Å", "1 Pd at 2.77 Å and 2 Pd at 2.78 Å, and straight above Ti at a depth of 4.20 Å", "3 Pd at 2.73 Å, and straight above Ti at a depth of 8.57 Å"], "top_layer's_other_places_over_this_one_eV": {"2 Pd at 2.72 Å and 1 Pd at 2.73 Å, and straight above Pd at a depth of 4.33 Å": 0.0}, "Hirshfeld_moments_from_the_first_layer_up_muB": [0.01, 0.21, 0.32], "top_layer's_d_band_centre_within_-10_to_8_eV_of_the_Fermi_level_eV": -1.56, "work_function_eV": 5.11, "atoms_ang": ["Ti 0.000 0.000 2.000", "Ti 2.928 1.690 4.313", "Ti 0.000 -0.001 6.679", "Ti 2.928 1.688 8.986", "Ti 0.000 -0.002 11.303", "Ti 2.928 1.688 13.601", "Ti 0.000 -0.002 15.973", "Ti 2.928 1.690 18.200", "Pd 5.856 3.382 20.201", "Pd 7.320 4.229 22.401", "Pd 8.784 5.076 24.548"]}, "with the buried layer": {"top_atoms_ang": ["Ti 2.928 1.691 13.666", "Ti 0.000 0.001 15.889", "Pd 2.928 1.692 18.058", "Ti 4.392 2.537 20.140"]}}, "notes_on_the_results": {"doubts": ["The clean slab is magnetic in r²SCAN+rVV10, PBEsol, rev-vdW-DF2 and RPBE, which may be an artefact, and the energies there include whatever of that magnetism the metal quenches."]}, "run_times": ["r²SCAN+rVV10 relaxation of a bulk metal in the DFT code, 2 runs (1 to 2 atoms): 9 to 12 s each on 8 vCPUs (AMD EPYC).", "r²SCAN+rVV10 relaxation of a clean slab (8 atoms): 199 s on 16 vCPUs (AMD EPYC).", "r²SCAN+rVV10 relaxation of whole layers, with the search for lower states, in the DFT code, 8 runs (9 to 11 atoms): 291 to 595 s each on 8 vCPUs (AMD EPYC).", "r²SCAN+rVV10 relaxation of whole layers from a shifted start, with no symmetry, in the DFT code, 4 runs (9 to 11 atoms): 170 to 396 s each on 8 vCPUs (AMD EPYC).", "PBEsol relaxation of a bulk metal in the DFT code, 2 runs (1 to 2 atoms): 7 to 9 s each on 8 vCPUs (AMD EPYC).", "PBEsol relaxation of a clean slab (8 atoms): 15 s on 16 vCPUs (AMD EPYC).", "PBEsol relaxation of whole layers, with the search for lower states, in the DFT code, 4 runs (9 to 11 atoms): 149 to 469 s each on 8 vCPUs (AMD EPYC).", "PBEsol relaxation of whole layers from a shifted start, with no symmetry, in the DFT code, 4 runs (9 to 11 atoms): 148 to 443 s each on 8 vCPUs (AMD EPYC).", "rev-vdW-DF2 relaxation of a bulk metal in the DFT code, 2 runs (1 to 2 atoms): 9 s each on 8 vCPUs (AMD EPYC).", "rev-vdW-DF2 relaxation of a clean slab (8 atoms): 16 s on 16 vCPUs (AMD EPYC).", "rev-vdW-DF2 relaxation of whole layers, with the search for lower states, in the DFT code, 4 runs (9 to 11 atoms): 184 to 384 s each on 8 vCPUs (AMD EPYC).", "rev-vdW-DF2 relaxation of whole layers from a shifted start, with no symmetry, in the DFT code, 4 runs (9 to 11 atoms): 137 to 334 s each on 8 vCPUs (AMD EPYC).", "RPBE relaxation of a bulk metal in the DFT code, 2 runs (1 to 2 atoms): 9 to 12 s each on 8 vCPUs (AMD EPYC).", "RPBE relaxation of a clean slab (8 atoms): 10 s on 16 vCPUs (AMD EPYC).", "RPBE relaxation of whole layers, with the search for lower states, in the DFT code, 4 runs (9 to 11 atoms): 167 to 431 s each on 8 vCPUs (AMD EPYC).", "RPBE relaxation of whole layers from a shifted start, with no symmetry, in the DFT code, 4 runs (9 to 11 atoms): 91 to 193 s each on 8 vCPUs (AMD EPYC).", "r²SCAN+rVV10 single point of a clean slab, with the search for lower states, in the DFT code (8 atoms): 87 s on 16 vCPUs (AMD EPYC).", "r²SCAN+rVV10 states of a free atom in the DFT code (1 atoms): 108 s on 8 vCPUs (AMD EPYC).", "PBEsol single point of a clean slab, with the search for lower states, in the DFT code (8 atoms): 73 s on 16 vCPUs (AMD EPYC).", "PBEsol states of a free atom in the DFT code (1 atoms): 14 s on 8 vCPUs (AMD EPYC).", "rev-vdW-DF2 single point of a clean slab, with the search for lower states, in the DFT code (8 atoms): 48 s on 16 vCPUs (AMD EPYC).", "rev-vdW-DF2 states of a free atom in the DFT code (1 atoms): 28 s on 8 vCPUs (AMD EPYC).", "RPBE single point of a clean slab, with the search for lower states, in the DFT code (8 atoms): 84 s on 16 vCPUs (AMD EPYC).", "RPBE states of a free atom in the DFT code (1 atoms): 18 s on 8 vCPUs (AMD EPYC)."]}